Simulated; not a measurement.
{"material": "Pa-3 ZnSe₂(100) on P4₂/mnm GeO₂(100)", "family": "junctions of semiconductors and insulators", "design": {"substrate": "GeO2", "film": "ZnSe2", "fit": 1}, "method": "One abrupt interface between two stoichiometric slabs in vacuum, at 0 K, with the film strained to the substrate. Indices are on the axes of each space group's standard setting. Each crystal was relaxed beforehand in r²SCAN+rVV10 in VASP. The learned potential PET-MAD ranked its faces and endings, and with D3 chose the arrangement, and but for magnetic metals and some other magnets set the film's thinning and inner displacements and each slab's far face, which DFT holds as they are. r²SCAN+rVV10 in our DFT code (PAW, 480 eV, dipole correction) relaxed up to 6 Å on each side of the interface, and the same atoms of each slab alone, for up to three pairs of endings. The values are those of the pair with the highest work of separation less the cost of its two cuts, which is the potential's less what the bare slabs gain in DFT. Band edges are those of the unstrained bulk crystals in HSE06, plus any spin–orbit shift from r²SCAN in VASP, lined up by the atoms' potentials in each slab's middle, and followed to the interface along any field there.", "check_against_measurements": {"summary": "The valence offsets were compared with published measurements on 103 pairs, whatever face was measured, and the conduction offsets on 40, many of them derived from measured gaps. They were 0.91 and 0.93 eV off (root mean square). Half of the valence offsets were within 0.38 eV, but 19 missed by over 1 eV, and the worst by 3.9 eV. Sorted afterwards, those with a face that is said to be made neutral by a partly filled plane, or with a warning of a field, did no better than predicting no change, and those with a gap of over 6 eV were about 1.2 eV off. The work and the dipole are unchecked. About a fifth of the library was added after this comparison: most of its magnets, ordered alloys and semimetals, every crystal of over 24 atoms, and those with Pr, Nd or a noble gas.", "properties": {"valence offset": {"bar": "missed, with a mean error in a change of 0.92 eV, against a bar of 0.35 and 1.76 for predicting no change", "least_change_taken_as_resolved": "0.95 eV"}, "conduction offset": {"bar": "missed, with a mean error in a change of 0.70 eV, against a bar of 0.35 and 1.42 for predicting no change", "least_change_taken_as_resolved": "0.95 eV"}}}, "warnings": ["Nothing tests how far the two crystals would react in time, or whether this interface could be grown. Other faces, endings or oxygen contents can give very different values."], "caution": "Some of these results are doubtful; see the notes after them.", "substrate": {"formula": "GeO2", "space_group": "P4_2/mnm", "lattice_lengths_A": [4.4, 4.4, 2.875], "face": "(100)", "cells_in_the_ending": 1, "outer_planes_before_relaxing": "O, Ge at 0.9 Å, O at 1.7 Å, O at 2.2 Å", "on_the_relaxed_bare_face": "each element's outermost atom lies at a depth of 0.0 Å for O and 1.0 Å for Ge", "hse06_gap_eV": 3.75, "r2scan_rvv10_gap_without_spin_orbit_coupling_eV": 2.51, "spin_orbit_coupling_included": true, "bare_ionisation_energy_eV": 9.58, "bare_electron_affinity_eV": 5.83}, "film": {"formula": "ZnSe2", "space_group": "Pa-3", "lattice_lengths_A": [6.28, 6.28, 6.28], "face": "(100)", "cells_in_the_ending": 1, "outer_planes_before_relaxing": "Se₂, Zn₂ at 0.7 Å, Se₂ at 1.4 Å", "on_the_relaxed_bare_face": "each element's outermost atom lies at a depth of 0.0 Å for Se and 1.0 Å for Zn", "note": "The lattice lengths are the unstrained crystal's, and the bare levels the strained film's.", "hse06_gap_eV": 1.65, "r2scan_rvv10_gap_without_spin_orbit_coupling_eV": 1.12, "spin_orbit_coupling_included": true, "bare_ionisation_energy_eV": 5.28, "bare_electron_affinity_eV": 3.63}, "fit": "2 cells of ZnSe₂(100) on 6 of GeO₂(100), with [01-1] along [001], in 75.9 Å² and 240 atoms; the film is strained by −0.9% and −2.9% in the plane and +2.2% along its normal", "values": {"valence_offset_eV": 3.2, "conduction_offset_eV": 1.11, "work_of_separation_J_per_m2": 0.48, "shortest_distance_across_A": 2.11, "interface_dipole_eV": -1.1, "alignment": "staggered (type II), with the lower conduction edge in GeO₂ and the higher valence edge in ZnSe₂"}, "standard_errors": {"valence_offset_eV": 0.2, "conduction_offset_eV": 0.2, "interface_dipole_eV": 0.2}, "definitions": {"valence_offset_eV": "The film's valence edge less the substrate's.", "conduction_offset_eV": "The film's conduction edge less the substrate's.", "work_of_separation_J_per_m2": "The energy to part the interface into two relaxed slabs, with the film still strained.", "shortest_distance_across_A": "The shortest distance between an atom of the substrate and one of the film.", "interface_dipole_eV": "How far joining raises the film's levels against the substrate's, from where a common vacuum level puts them.", "standard_errors": "Rough allowances for tied endings, a field in a slab, charge in r²SCAN's bands or a semimetal's gap on the k-mesh. They aren't statistical, and leave out the method's own error."}, "search": ["the learned potential PET-MAD, with D3's dispersion, relaxed 32 placings, and has a work of separation of 0.46 J/m² for this one", "GeO₂ ends, before relaxing and in one cell of its face, in O, Ge at 0.9 Å, O at 1.7 Å, O at 2.2 Å", "ZnSe₂ ends, before relaxing and in one cell of its face, in Se₂, Zn₂ at 0.7 Å, Se₂ at 1.4 Å"], "other_endings": [], "bonding": "shortest distance across 2.11 Å (Zn–O, the film's atom first); contacts within 1.17 times their covalent radii and 0.7 Å of both atoms' shortest: Zn–O 2.6 per nm² at 2.11–2.12 Å, Se–Ge 2.6 per nm² at 2.62–2.68 Å", "structure": {"cell_A": [[8.626, 0.0, 0.0], [0.0, 8.799, 0.0], [0.0, 0.0, 56.0]], "symbols": "O Ge O O Ge O O Ge O O Ge O O Ge O O Ge O O Ge O O Ge O O Ge O O Ge O O Ge O O Ge O O Ge O O Ge O O Ge O O Ge O O Ge O O Ge O O Ge O O Ge O O Ge O O Ge O O Ge O O Ge O O Ge O O Ge O O Ge O O Ge O O Ge O O Ge O O Ge O O Ge O O Ge O O Ge O O Ge O O Ge O O Ge O O Ge O O Ge O O Ge O O Ge O O Ge O O Ge O O Ge O O Ge O O Ge O O Ge O O Ge O Se Se Zn Zn Se Se Se Se Zn Zn Se Se Se Se Zn Zn Se Se Se Se Zn Zn Se Se Se Se Zn Zn Se Se Se Se Zn Zn Se Se Se Se Zn Zn Se Se Se Se Zn Zn Se Se Se Se Zn Zn Se Se Se Se Zn Zn Se Se Se Se Zn Zn Se Se Se Se Zn Zn Se Se Se Se Zn Zn Se Se Se Se Zn Zn Se Se Se Se Zn Zn Se Se Se Se Zn Zn Se Se", "substrate_atoms": 144, "positions_from_the_learned_potential_A": [[8.62, 1.6, 6.64], [1.44, 2.12, 7.61], [0.0, 3.2, 8.38], [1.44, 0.92, 8.99], [0.0, 0.0, 9.81], [1.44, 3.54, 10.65], [8.63, 1.34, 11.16], [1.44, 2.2, 12.01], [0.0, 3.06, 12.87], [1.44, 0.86, 13.35], [0.0, 0.0, 14.21], [1.44, 3.54, 15.07], [0.0, 1.34, 15.55], [1.44, 2.2, 16.41], [0.0, 3.06, 17.27], [1.44, 0.86, 17.75], [0.0, 0.0, 18.61], [1.42, 3.55, 19.48], [8.62, 1.34, 20.04], [1.41, 2.22, 20.83], [8.62, 3.14, 21.75], [1.48, 0.98, 22.32], [0.04, 8.8, 23.14], [1.5, 3.73, 23.99], [8.62, 6.0, 6.64], [1.44, 6.52, 7.61], [0.0, 7.6, 8.38], [1.44, 5.32, 8.99], [0.0, 4.4, 9.81], [1.44, 7.94, 10.65], [8.63, 5.74, 11.16], [1.44, 6.6, 12.01], [0.0, 7.46, 12.87], [1.44, 5.26, 13.35], [0.0, 4.4, 14.21], [1.44, 7.94, 15.07], [0.0, 5.74, 15.55], [1.44, 6.6, 16.41], [0.0, 7.46, 17.27], [1.44, 5.26, 17.75], [0.0, 4.4, 18.61], [1.43, 7.95, 19.48], [8.62, 5.74, 20.02], [1.43, 6.63, 20.82], [0.01, 7.53, 21.71], [1.43, 5.41, 22.28], [8.56, 4.42, 23.2], [1.65, 7.96, 23.9], [2.87, 1.6, 6.64], [4.31, 2.12, 7.61], [2.88, 3.2, 8.38], [4.31, 0.92, 8.99], [2.88, 0.0, 9.81], [4.31, 3.54, 10.65], [2.88, 1.34, 11.16], [4.31, 2.2, 12.01], [2.88, 3.06, 12.87], [4.31, 0.86, 13.35], [2.88, 0.0, 14.21], [4.31, 3.54, 15.07], [2.88, 1.34, 15.55], [4.31, 2.2, 16.41], [2.88, 3.06, 17.27], [4.31, 0.86, 17.75], [2.88, 0.0, 18.61], [4.31, 3.55, 19.47], [2.86, 1.32, 19.99], [4.32, 2.2, 20.76], [2.86, 3.1, 21.6], [4.34, 1.0, 22.2], [2.97, 8.72, 22.92], [4.2, 3.73, 23.85], [2.87, 6.0, 6.64], [4.31, 6.52, 7.61], [2.88, 7.6, 8.38], [4.31, 5.32, 8.99], [2.88, 4.4, 9.81], [4.31, 7.94, 10.65], [2.88, 5.74, 11.16], [4.31, 6.6, 12.01], [2.88, 7.46, 12.87], [4.31, 5.26, 13.35], [2.88, 4.4, 14.21], [4.31, 7.94, 15.07], [2.88, 5.74, 15.55], [4.31, 6.6, 16.41], [2.88, 7.46, 17.27], [4.31, 5.26, 17.75], [2.88, 4.4, 18.61], [4.32, 7.94, 19.46], [2.86, 5.73, 19.98], [4.32, 6.59, 20.75], [2.9, 7.52, 21.58], [4.28, 5.41, 22.21], [2.83, 4.36, 22.87], [4.38, 8.13, 23.9], [5.75, 1.6, 6.64], [7.19, 2.12, 7.61], [5.75, 3.2, 8.38], [7.19, 0.92, 8.99], [5.75, 0.0, 9.81], [7.19, 3.54, 10.65], [5.75, 1.34, 11.16], [7.19, 2.2, 12.01], [5.75, 3.06, 12.87], [7.19, 0.86, 13.35], [5.75, 0.0, 14.21], [7.19, 3.54, 15.07], [5.75, 1.34, 15.55], [7.19, 2.2, 16.41], [5.75, 3.06, 17.27], [7.19, 0.86, 17.75], [5.75, 0.0, 18.61], [7.2, 3.55, 19.49], [5.77, 1.34, 19.99], [7.2, 2.25, 20.86], [5.72, 3.13, 21.62], [7.19, 1.01, 22.29], [5.79, 8.72, 22.93], [7.02, 3.6, 24.0], [5.75, 6.0, 6.64], [7.19, 6.52, 7.61], [5.75, 7.6, 8.38], [7.19, 5.32, 8.99], [5.75, 4.4, 9.81], [7.19, 7.94, 10.65], [5.75, 5.74, 11.16], [7.19, 6.6, 12.01], [5.75, 7.46, 12.87], [7.19, 5.26, 13.35], [5.75, 4.4, 14.21], [7.19, 7.94, 15.07], [5.75, 5.74, 15.55], [7.19, 6.6, 16.41], [5.75, 7.46, 17.27], [7.19, 5.26, 17.75], [5.75, 4.4, 18.61], [7.2, 7.95, 19.48], [5.77, 5.72, 19.99], [7.21, 6.62, 20.83], [5.76, 7.5, 21.6], [7.14, 5.37, 22.31], [5.69, 4.36, 22.99], [7.15, 8.09, 23.95], [6.21, 8.72, 49.36], [2.83, 7.76, 49.34], [8.43, 5.35, 48.37], [3.84, 5.64, 48.35], [6.18, 6.74, 48.04], [0.88, 7.73, 48.01], [7.3, 1.09, 46.01], [3.98, 0.1, 46.02], [6.05, 3.31, 45.51], [6.16, 7.59, 45.53], [4.93, 5.48, 44.7], [8.28, 6.44, 44.69], [6.13, 8.62, 42.91], [2.76, 7.68, 42.9], [8.28, 5.48, 42.2], [3.97, 5.48, 42.2], [6.12, 6.73, 41.5], [0.86, 7.69, 41.51], [7.33, 1.08, 39.69], [3.96, 0.13, 39.7], [6.12, 3.28, 38.99], [6.12, 7.68, 39.0], [4.91, 5.47, 38.3], [8.28, 6.43, 38.29], [6.13, 8.62, 36.49], [2.76, 7.68, 36.48], [8.28, 5.48, 35.78], [3.97, 5.48, 35.79], [6.12, 6.73, 35.08], [0.86, 7.69, 35.09], [7.33, 1.08, 33.27], [3.96, 0.13, 33.28], [6.12, 3.28, 32.58], [6.12, 7.68, 32.58], [4.91, 5.47, 31.88], [8.28, 6.43, 31.87], [6.12, 8.64, 30.14], [2.74, 7.61, 30.05], [8.34, 5.45, 29.34], [3.88, 5.46, 29.15], [6.13, 6.72, 28.77], [0.82, 7.65, 28.67], [7.25, 1.09, 26.86], [3.78, 0.17, 26.98], [6.24, 3.32, 26.09], [5.91, 7.86, 26.52], [5.37, 5.7, 25.62], [8.32, 6.05, 25.3], [1.9, 4.32, 49.36], [7.14, 3.36, 49.34], [4.12, 0.95, 48.37], [8.15, 1.24, 48.35], [1.86, 2.34, 48.04], [5.19, 3.33, 48.01], [2.98, 5.49, 46.01], [8.29, 4.5, 46.02], [1.74, 7.71, 45.51], [1.84, 3.19, 45.53], [0.62, 1.08, 44.7], [3.96, 2.04, 44.69], [1.82, 4.22, 42.91], [7.07, 3.28, 42.9], [3.97, 1.08, 42.2], [8.28, 1.08, 42.2], [1.81, 2.33, 41.5], [5.18, 3.29, 41.51], [3.02, 5.48, 39.69], [8.28, 4.53, 39.7], [1.81, 7.68, 38.99], [1.81, 3.28, 39.0], [0.6, 1.07, 38.3], [3.97, 2.03, 38.29], [1.82, 4.22, 36.49], [7.07, 3.28, 36.48], [3.97, 1.08, 35.78], [8.28, 1.08, 35.79], [1.81, 2.33, 35.08], [5.18, 3.29, 35.09], [3.02, 5.48, 33.27], [8.28, 4.53, 33.28], [1.81, 7.68, 32.58], [1.81, 3.28, 32.58], [0.6, 1.07, 31.88], [3.97, 2.03, 31.87], [1.83, 4.22, 30.08], [7.06, 3.3, 30.07], [3.93, 1.07, 29.38], [8.28, 1.07, 29.39], [1.8, 2.29, 28.72], [5.18, 3.27, 28.66], [3.14, 5.55, 26.58], [8.51, 4.35, 26.89], [1.76, 7.6, 25.94], [1.96, 3.31, 25.93], [0.51, 1.04, 25.51], [4.01, 2.01, 25.52]], "relaxed_positions_A": [[8.62, 1.6, 6.64], [1.44, 2.12, 7.61], [0.0, 3.2, 8.38], [1.44, 0.92, 8.99], [0.0, 0.0, 9.81], [1.44, 3.54, 10.65], [8.63, 1.34, 11.16], [1.44, 2.2, 12.01], [0.0, 3.06, 12.87], [1.44, 0.86, 13.35], [0.0, 0.0, 14.21], [1.44, 3.54, 15.07], [0.0, 1.34, 15.55], [1.44, 2.2, 16.41], [0.0, 3.06, 17.27], [1.44, 0.86, 17.75], [0.0, 0.0, 18.61], [1.43, 3.53, 19.44], [8.62, 1.33, 20.0], [1.41, 2.2, 20.83], [8.63, 3.13, 21.7], [1.48, 0.97, 22.29], [0.05, 8.79, 23.15], [1.48, 3.7, 23.96], [8.62, 6.0, 6.64], [1.44, 6.52, 7.61], [0.0, 7.6, 8.38], [1.44, 5.32, 8.99], [0.0, 4.4, 9.81], [1.44, 7.94, 10.65], [8.63, 5.74, 11.16], [1.44, 6.6, 12.01], [0.0, 7.46, 12.87], [1.44, 5.26, 13.35], [0.0, 4.4, 14.21], [1.44, 7.94, 15.07], [0.0, 5.74, 15.55], [1.44, 6.6, 16.41], [0.0, 7.46, 17.27], [1.44, 5.26, 17.75], [0.0, 4.4, 18.61], [1.43, 7.94, 19.45], [8.63, 5.74, 19.99], [1.43, 6.62, 20.83], [0.02, 7.53, 21.69], [1.44, 5.38, 22.26], [8.56, 4.39, 23.19], [1.63, 7.94, 23.88], [2.87, 1.6, 6.64], [4.31, 2.12, 7.61], [2.88, 3.2, 8.38], [4.31, 0.92, 8.99], [2.88, 0.0, 9.81], [4.31, 3.54, 10.65], [2.88, 1.34, 11.16], [4.31, 2.2, 12.01], [2.88, 3.06, 12.87], [4.31, 0.86, 13.35], [2.88, 0.0, 14.21], [4.31, 3.54, 15.07], [2.88, 1.34, 15.55], [4.31, 2.2, 16.41], [2.88, 3.06, 17.27], [4.31, 0.86, 17.75], [2.88, 0.0, 18.61], [4.31, 3.54, 19.45], [2.86, 1.33, 19.97], [4.32, 2.19, 20.77], [2.86, 3.1, 21.57], [4.34, 0.99, 22.2], [2.96, 8.71, 22.93], [4.22, 3.68, 23.81], [2.87, 6.0, 6.64], [4.31, 6.52, 7.61], [2.88, 7.6, 8.38], [4.31, 5.32, 8.99], [2.88, 4.4, 9.81], [4.31, 7.94, 10.65], [2.88, 5.74, 11.16], [4.31, 6.6, 12.01], [2.88, 7.46, 12.87], [4.31, 5.26, 13.35], [2.88, 4.4, 14.21], [4.31, 7.94, 15.07], [2.88, 5.74, 15.55], [4.31, 6.6, 16.41], [2.88, 7.46, 17.27], [4.31, 5.26, 17.75], [2.88, 4.4, 18.61], [4.32, 7.93, 19.44], [2.87, 5.73, 19.96], [4.32, 6.58, 20.76], [2.91, 7.52, 21.56], [4.3, 5.39, 22.21], [2.83, 4.34, 22.88], [4.39, 8.11, 23.87], [5.75, 1.6, 6.64], [7.19, 2.12, 7.61], [5.75, 3.2, 8.38], [7.19, 0.92, 8.99], [5.75, 0.0, 9.81], [7.19, 3.54, 10.65], [5.75, 1.34, 11.16], [7.19, 2.2, 12.01], [5.75, 3.06, 12.87], [7.19, 0.86, 13.35], [5.75, 0.0, 14.21], [7.19, 3.54, 15.07], [5.75, 1.34, 15.55], [7.19, 2.2, 16.41], [5.75, 3.06, 17.27], [7.19, 0.86, 17.75], [5.75, 0.0, 18.61], [7.19, 3.54, 19.46], [5.77, 1.34, 19.96], [7.2, 2.23, 20.86], [5.73, 3.13, 21.6], [7.19, 1.0, 22.28], [5.79, 8.71, 22.93], [7.07, 3.56, 23.92], [5.75, 6.0, 6.64], [7.19, 6.52, 7.61], [5.75, 7.6, 8.38], [7.19, 5.32, 8.99], [5.75, 4.4, 9.81], [7.19, 7.94, 10.65], [5.75, 5.74, 11.16], [7.19, 6.6, 12.01], [5.75, 7.46, 12.87], [7.19, 5.26, 13.35], [5.75, 4.4, 14.21], [7.19, 7.94, 15.07], [5.75, 5.74, 15.55], [7.19, 6.6, 16.41], [5.75, 7.46, 17.27], [7.19, 5.26, 17.75], [5.75, 4.4, 18.61], [7.2, 7.94, 19.46], [5.77, 5.72, 19.96], [7.21, 6.61, 20.83], [5.76, 7.5, 21.58], [7.16, 5.37, 22.27], [5.71, 4.34, 23.0], [7.16, 8.04, 23.89], [6.16, 8.7, 49.43], [2.78, 7.74, 49.4], [8.39, 5.33, 48.43], [3.79, 5.62, 48.41], [6.13, 6.73, 48.1], [0.83, 7.71, 48.07], [7.25, 1.07, 46.08], [3.93, 0.08, 46.09], [6.0, 3.29, 45.57], [6.11, 7.57, 45.59], [4.88, 5.46, 44.76], [8.23, 6.43, 44.75], [6.08, 8.61, 42.97], [2.71, 7.66, 42.96], [8.24, 5.46, 42.27], [3.92, 5.46, 42.27], [6.07, 6.71, 41.56], [0.82, 7.67, 41.57], [7.29, 1.07, 39.75], [3.92, 0.11, 39.76], [6.08, 3.26, 39.06], [6.07, 7.66, 39.06], [4.87, 5.46, 38.36], [8.24, 6.41, 38.36], [6.08, 8.61, 36.55], [2.71, 7.66, 36.54], [8.24, 5.46, 35.85], [3.92, 5.46, 35.85], [6.07, 6.71, 35.14], [0.82, 7.67, 35.15], [7.29, 1.07, 33.34], [3.92, 0.11, 33.34], [6.08, 3.26, 32.64], [6.07, 7.66, 32.64], [4.87, 5.46, 31.94], [8.24, 6.41, 31.94], [6.07, 8.65, 30.16], [2.68, 7.6, 30.06], [8.3, 5.45, 29.42], [3.83, 5.49, 29.19], [6.08, 6.71, 28.82], [0.77, 7.63, 28.66], [7.2, 1.05, 26.84], [3.72, 0.15, 26.98], [6.1, 3.33, 26.4], [5.85, 7.82, 26.59], [5.4, 5.68, 25.58], [8.29, 6.03, 25.29], [1.85, 4.3, 49.43], [7.1, 3.34, 49.4], [4.07, 0.93, 48.43], [8.11, 1.22, 48.41], [1.82, 2.33, 48.1], [5.14, 3.31, 48.07], [2.94, 5.47, 46.08], [8.24, 4.48, 46.09], [1.69, 7.69, 45.57], [1.8, 3.17, 45.59], [0.57, 1.06, 44.76], [3.92, 2.03, 44.75], [1.77, 4.21, 42.97], [7.02, 3.26, 42.96], [3.92, 1.06, 42.27], [8.23, 1.07, 42.27], [1.76, 2.31, 41.56], [5.13, 3.27, 41.57], [2.97, 5.47, 39.75], [8.23, 4.51, 39.76], [1.76, 7.66, 39.06], [1.76, 3.26, 39.06], [0.55, 1.06, 38.36], [3.92, 2.01, 38.36], [1.77, 4.21, 36.55], [7.02, 3.26, 36.54], [3.92, 1.06, 35.85], [8.23, 1.07, 35.85], [1.76, 2.31, 35.14], [5.13, 3.27, 35.15], [2.97, 5.47, 33.34], [8.23, 4.51, 33.34], [1.76, 7.66, 32.64], [1.76, 3.26, 32.64], [0.55, 1.06, 31.94], [3.92, 2.01, 31.94], [1.8, 4.22, 30.1], [7.03, 3.28, 30.09], [3.85, 1.02, 29.45], [8.25, 1.04, 29.47], [1.75, 2.28, 28.75], [5.09, 3.27, 28.74], [3.11, 5.52, 26.53], [8.45, 4.35, 26.92], [1.72, 7.59, 25.97], [1.93, 3.31, 25.98], [0.48, 1.08, 25.49], [3.97, 1.98, 25.48]], "largest_force_eV_per_A": 0.23}, "notes_on_the_results": {"warnings": ["In r²SCAN's narrower gaps the two crystals' bands overlap, so charge that passes between them may make the offsets too small."]}, "run_times": ["structure search with the learned potential PET-MAD and D3 (240 atoms): 535 s on 16 vCPUs (Intel Xeon).", "r²SCAN+rVV10 potentials and edges of a bulk crystal in our DFT code, 2 runs (6 to 12 atoms): 4 s each on 16 vCPUs (AMD EPYC).", "HSE06 band edges of a bulk crystal in our DFT code, 2 runs (6 to 12 atoms): 5 to 35 s each on 16 vCPUs (AMD EPYC, Intel Xeon).", "r²SCAN+rVV10 relaxation of a slab in our DFT code, 3 runs (96 to 240 atoms): 106 to 1,854 s each on 16 vCPUs (AMD EPYC, Intel Xeon).", "r²SCAN+rVV10 single point of a slab in our DFT code (240 atoms): 553 s on 60 vCPUs (Intel Xeon).", "r²SCAN+rVV10 single point of a slab in our DFT code, 2 runs (96 to 144 atoms): 178 to 204 s each on 16 vCPUs (AMD EPYC, Intel Xeon)."]}